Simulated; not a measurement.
{"title": "Electromigration barriers: the Hf antisite with a vacancy in Hf2Si", "crystal": {"formula": "Hf2Si", "structure": "CuAl2 type", "space group": "I4/mcm (140)", "r²SCAN conventional cell's edges in Å, and its angles": [6.557, 6.557, 5.171, 90.0, 90.0, 90.0]}, "method": "Plane-wave PAW DFT in our DFT code, in a periodic cell of 96 sites, at the perfect crystal's lattice at 0 K, with no spin–orbit coupling or zero-point energy. The learned potential PET-MAD proposed the starting structures, and gives none of the values. Structures and vibrations are r²SCAN's, without spin, with 0.25 eV of Gaussian smearing and k-points about 0.24 Å⁻¹ apart. Energies are single points on an interpolated mesh that is three times as fine, extrapolated from 0.15 eV of smearing to none, each with a search for lower electronic and magnetic states at 0.34 Å⁻¹. PBEsol and RPBE take those structures, scaled to their own volumes of the crystal. The smooth cutoff's middle is 360 eV in r²SCAN and 360 eV in the others. Each energy is corrected to zero pressure, by r²SCAN's stress and bulk modulus. The vibrations of the saddle of hop 5 were run separately, in 16 minutes on an H100, and aren't among its listed runs.", "lab_check": "This method missed its lab check. The main method differed from the measured values of 12 energies of vacancies' formation and migration by 12% on average; 5 elements' activation energies of self-diffusion by 3% on average; 5 elements' diffusion coefficients at high temperatures by a factor of 6.9 on average (all too low); 7 tracers' activation energies in compounds by 27% on average (5 too high); and 4 tracers' diffusion coefficients in compounds by a factor of 110 on average (all too low). Those are in Al, Co, Cu, Mo, MoSi2, Ni2Si, Ni3Al, NiAl, TiAl and W, and we found no firm value for Ru, Rh or Ir. Only the compounds' tracers were outside our limits. Compounds were taken as exactly stoichiometric, though a slight excess of one element can move their energies by more than these misses.", "our_tests": "In r²SCAN, in five or six crystals of high symmetry, cells of over twice the size moved 24 single defects' formation energies by 2% on average (0.13 eV at most), and 10 vacancies' barriers by 2% (0.08 eV). One of those cells' 9 searches for an interstitial missed its lowest form, by 0.2 eV. Denser k-points moved such energies by under 1% on average, and prefactors by up to threefold. A second search, on another potential, repeated 20 of 20 defects' barriers, and VASP's single points differed on 13 by under 1% on average (0.04 eV at most). A search can still miss a lower form or route. ", "about": "As this defect travels it carries 1 Hf atom with it and 2 Si atoms the other way. A migration barrier is the highest saddle of the lowest route found on which the defect advances without end, over the lowest form that has the same atoms, which needn't lie on that route. How much it carries depends on its number too, so the activation energy adds its formation energy, with atoms taken from or given to the bulk. That is an effective energy at 300 °C, with the chemical potentials that the bulk's single defects set at the exact composition. Rates are from classical harmonic transition-state theory, with the forms in equilibrium with each other, and are poor for barriers under about 0.15 eV. All methods use r²SCAN's vibrations of all the free atoms, in which any mode under 1.0 THz counts as that, but for a saddle's unstable one. Diffusion is that of a walk on the listed hops. A hop with no prefactor of its own takes that of r²SCAN's limiting one, and a form with no vibrations of its own takes the entropy of r²SCAN's lowest. The walk's count of parallel paths can be threefold off. The temperatures stand for a working chip, an accelerated test and the hottest step in making its wiring, at zero pressure. The current's force isn't calculated here. Lengths are in Å, volumes in Å³, charges in e and moments in μB. Bader charges are rough, and are left out where the program found their basins unstable.", "search": {"about": "The potential tried hops of near atoms of either element into an empty site, and of two in a chain where one alone fell back. The defect had to stay within about 5 Å across, with at most three further misplaced atoms or empty sites. It sought no saddle over 7 eV. r²SCAN screened the likely hops by single points, and refined the lowest routes by climbing-image elastic bands.", "on the potential": {"forms": 36, "elastic bands": 107}, "in r²SCAN": {"single points": 14, "relaxations": 4, "elastic bands": 7}}, "effective formation energy of its lowest form, eV": {"r²SCAN": 5.74, "PBEsol": 5.24, "RPBE": 5.31, "spread": "0.50 eV, or 9% of their mean size"}, "binding energy of form 1 against its parts far apart (Si vacancy and Hf on Si's site), in eV, positive if bound": {"r²SCAN": 0.88, "PBEsol": 0.79, "RPBE": 0.75}, "supercell": [[0.0, 13.1143, 0.0], [-13.1143, 0.0, 0.0], [-6.5571, 6.5571, 10.3427]], "perfect crystal, in r²SCAN": {"Si": {}, "Hf": {}}, "forms, with energies over each method's lowest": [{"form": 1, "energy, eV": {"r²SCAN": 0.0, "PBEsol": 0.0, "RPBE": 0.0}, "in r²SCAN": {"parts": [{"part": "Si vacancy", "neighbours": {"Hf": "1 at 1.95, 4 at 2.73, 4 at 2.96", "Si": "1 at 2.60"}, "neighbours in the perfect cell": {"Si": "2 at 2.59", "Hf": "8 at 2.79"}}, {"part": "Hf on Si's site", "neighbours": {"Hf": "4 at 2.76, 4 at 3.12", "Si": "1 at 3.14"}}], "the parts' distances from each other, from an antisite's lattice site": [2.59], "other atoms far off any site, with that distance": [["Hf", 0.64]], "structure": {"elements, in order": "Si30Hf65", "positions": [[-13.1143, 13.1143, 1.2872], [-13.1143, 13.1143, 3.8824], [-9.8692, 3.3013, 3.8992], [-9.8355, 16.3849, 6.457], [-6.5571, 6.5571, 1.2872], [-6.5571, 6.5572, 3.8824], [-3.2558, 3.312, 3.8992], [-16.4007, 16.3928, 6.457], [-13.1142, 6.5572, 1.2883], [-13.1142, 6.5572, 3.8975], [-13.1142, 6.5572, 6.483], [-13.1144, 6.5571, 9.1367], [-9.8583, 9.8023, 3.8992], [-9.8276, 9.8359, 6.4569], [-6.5571, 6.5571, 6.4667], [-6.557, 6.5572, 9.0421], [-3.2452, 9.8131, 3.8992], [-16.3929, 9.8438, 6.4569], [-16.3945, 9.84, 9.0504], [-9.8689, 3.3114, 1.2746], [-13.1142, 13.1143, 6.4667], [-13.1142, 13.1143, 9.0421], [-9.8313, 9.8375, 9.0503], [-3.2458, 3.3118, 1.2747], [-6.5571, 13.1143, 6.4756], [-6.5571, 13.1144, 9.0121], [-16.3971, 16.3912, 9.0504], [-9.8683, 9.8027, 1.2747], [-9.834, 16.3886, 9.0504], [-3.2455, 9.8031, 1.2747], [-5.5163, 2.2421, 0.0368], [-7.6414, 2.4431, 2.609], [-4.1137, 14.1984, 2.6089], [-2.2353, 1.0358, -0.0082], [-12.093, 2.2543, -0.0087], [-14.1329, 2.2562, 2.5853], [-10.8893, 14.1728, 2.5819], [-8.7991, 1.0408, 0.0369], [-8.8133, 5.5384, 2.5853], [-10.8749, 5.535, 5.1924], [-7.5808, 4.3018, 5.1687], [-5.4987, 4.332, 2.5819], [-5.5214, 8.7925, -0.0082], [-7.6156, 8.7822, 2.5819], [-4.301, 7.5758, 2.5852], [-2.2382, 7.5743, -0.0122], [-2.2374, 5.5408, 2.5889], [-4.3029, 5.5391, 5.1752], [-14.1365, 4.3179, 5.1924], [-12.0979, 4.3198, 2.5889], [-12.0971, 8.7954, -0.0122], [-14.1305, 8.7946, 2.5887], [-10.8769, 7.5735, 2.5888], [-8.8113, 7.5784, -0.0087], [-12.0921, 8.7965, 5.1924], [-14.1407, 8.8056, 7.7647], [-10.8658, 7.5836, 7.7647], [-8.8113, 7.5751, 5.1752], [-9.0, 12.0302, 2.609], [-10.8588, 12.0906, 5.1687], [-7.5777, 10.9045, 5.1223], [-5.4732, 10.6712, 2.6088], [-5.5333, 8.8125, 5.1689], [-7.5835, 8.8128, 7.7458], [-17.4158, 7.5875, 7.761], [-15.3536, 7.5793, 5.1924], [-2.2252, 12.0558, 2.5819], [-4.3472, 12.0937, 5.1224], [-14.1323, 10.8601, 5.1751], [-12.0954, 10.8582, 2.5852], [-15.3698, 12.0879, 7.7457], [-10.8761, 5.5401, -0.0123], [-7.5928, 4.3218, -0.0082], [-12.0839, 10.8587, 7.7611], [-12.0963, 15.3685, 5.1752], [-14.1446, 15.3699, 7.761], [-10.8586, 14.1408, 7.7457], [-8.767, 14.135, 5.1224], [-8.8071, 12.0877, 7.7479], [-4.3029, 5.536, -0.0087], [-1.017, 4.319, -0.0123], [-5.5305, 10.8643, 7.7478], [-5.5364, 15.3242, 5.1224], [-7.5837, 15.3644, 7.7478], [-17.4213, 14.1409, 7.7478], [-15.3696, 14.1381, 5.1688], [-15.3627, 5.5308, 7.7649], [-10.8789, 12.0787, -0.0082], [-7.5977, 10.8723, 0.0369], [-12.0879, 17.423, 7.7648], [-8.8126, 5.5268, 7.7611], [-4.315, 12.0737, 0.0367], [-1.0212, 10.8601, -0.0087], [-5.5306, 17.4159, 7.7458], [-6.5568, 13.1145, 1.9333]]}}}, {"form": 2, "energy, eV": {"r²SCAN": 0.85, "PBEsol": 0.76, "RPBE": 0.72}, "in r²SCAN": {"parts": ["Si vacancy", "Hf on Si's site"], "the parts' distances from each other, from an antisite's lattice site": [4.64]}}, {"form": 3, "energy, eV": {"r²SCAN": 0.9, "PBEsol": 0.79, "RPBE": 0.76}, "in r²SCAN": {"parts": ["Si vacancy", "Hf on Si's site"], "the parts' distances from each other, from an antisite's lattice site": [5.31]}}, {"form": 4, "energy, eV": {"r²SCAN": 5.43, "PBEsol": 5.32, "RPBE": 4.94}, "in r²SCAN": {"parts": ["Si vacancy", "Si vacancy", "Hf on Si's site", {"part": "Si interstitial", "neighbours": {"Hf": "1 at 2.37, 2 at 2.42, 1 at 2.52, 1 at 2.60, 1 at 2.62", "Si": "1 at 2.71"}}], "the parts' distances from each other, from an antisite's lattice site": [5.31, 2.59, 2.79, 4.64, 2.77, 2.81], "other atoms far off any site, with that distance": [["Hf", 0.76], ["Hf", 0.69]]}}], "hops, with energies likewise": [{"hop": 1, "from form": 1, "to form": 1, "moves": ["Hf goes 1.3 Å along about ⟨001⟩"], "saddle, eV": {"r²SCAN": 0.31, "PBEsol": 0.34, "RPBE": 0.31}}, {"hop": 2, "from form": 3, "to form": 3, "moves": ["Hf goes 2.57 Å, from Hf's site to Si's site", "Hf goes 2.57 Å, from Si's site to Hf's site"], "saddle, eV": {"r²SCAN": 2.19, "PBEsol": 2.0, "RPBE": 1.99}}, {"hop": 3, "from form": 2, "to form": 2, "moves": ["Hf goes 2.67 Å along about ⟨-122⟩, from Si's site to Hf's site", "Hf goes 2.67 Å along about ⟨2-12⟩, from Hf's site to Si's site"], "saddle, eV": {"r²SCAN": 2.29, "PBEsol": 2.1, "RPBE": 2.06}}, {"hop": 4, "from form": 2, "to form": 3, "moves": ["Si goes 2.68 Å along about ⟨001⟩, from Si's site to Si's site"], "saddle, eV": {"r²SCAN": 2.58, "PBEsol": 2.45, "RPBE": 2.31}, "r²SCAN Vineyard prefactor from form 1, THz": 93.0}, {"hop": 5, "from form": 2, "to form": 4, "moves": ["Si goes 2.81 Å, from Si's site to off the sites"], "saddle, eV": {"r²SCAN": 5.83, "PBEsol": 5.68, "RPBE": 5.26}, "r²SCAN Vineyard prefactor from form 1, THz": 83.0}, {"hop": 6, "from form": 1, "to form": 4, "moves": ["Si goes 2.82 Å, from Si's site to off the sites"], "saddle, eV": {"r²SCAN": 5.94, "PBEsol": 5.73, "RPBE": 5.45}, "r²SCAN Vineyard prefactor from form 1, THz": 180.0}], "directions": {"in the basal plane": {"the hops in one period of r²SCAN's route, each in some orientation and sense": [6, 5, 3, 5, 6, 1], "limiting hop": {"r²SCAN": 6, "PBEsol": 6, "RPBE": 6}, "migration barrier, eV": {"r²SCAN": 5.94, "PBEsol": 5.73, "RPBE": 5.45, "spread": "0.49 eV, or 9% of their mean size"}, "activation energy, with its formation, eV": {"r²SCAN": 11.68, "PBEsol": 10.97, "RPBE": 10.76, "spread": "0.92 eV, or 8% of their mean size"}, "r²SCAN migration volume": 14.0, "rates": {"r²SCAN unstable mode, i THz": 4.7, "r²SCAN Vineyard prefactor from form 1, in the fixed cell, THz": 180.0, "prefactor with thermal expansion, as used, THz": 5100.0, "log10 of the passages over one such saddle each way, per second, over the number of defects in the lowest form": {"100 °C": {"r²SCAN": -64.5, "PBEsol": -61.6, "RPBE": -57.9, "spread": 6.6}, "300 °C": {"r²SCAN": -36.5, "PBEsol": -34.6, "RPBE": -32.2, "spread": 4.3}, "400 °C": {"r²SCAN": -28.7, "PBEsol": -27.2, "RPBE": -25.1, "spread": 3.6}}}, "log10 of the defect's own diffusion coefficient at 300 °C, in cm²/s": {"r²SCAN": -51.5, "PBEsol": -49.7, "RPBE": -47.2}, "limiting saddle, in r²SCAN": {"moving atoms": [{"element": "Si", "off the straight line": 0.04, "neighbours": {"Si": "1 at 2.38", "Hf": "1 at 2.38, 1 at 2.40, 1 at 2.52, 1 at 2.89, 1 at 2.93"}}], "structure": {"elements, in order": "Si30Hf65", "positions": [[-13.2311, 13.0594, 1.2192], [-13.2573, 13.0434, 3.9876], [-9.8082, 3.2753, 3.8692], [-9.8139, 16.3568, 6.4326], [-6.5534, 6.5812, 1.2646], [-6.5471, 6.5997, 3.9084], [-3.2133, 3.3166, 3.9254], [-16.3693, 16.4137, 6.4887], [-13.1013, 6.544, 1.2873], [-13.0967, 6.5486, 3.8874], [-13.0947, 6.5557, 6.4706], [-13.0865, 6.5618, 9.115], [-9.8756, 9.8035, 3.8885], [-9.823, 9.8435, 6.4472], [-6.5564, 6.5809, 6.4694], [-6.5926, 6.5557, 9.0415], [-3.2791, 9.8219, 3.8944], [-16.4103, 9.8398, 6.4828], [-16.4036, 9.8373, 9.0623], [-9.1113, 1.7835, 2.1576], [-13.1491, 13.0992, 6.4911], [-13.1181, 13.1083, 9.0607], [-9.8034, 9.8597, 9.0326], [-3.2029, 3.3211, 1.2614], [-6.5597, 13.1255, 6.4724], [-6.554, 13.1113, 9.0167], [-16.3953, 16.3879, 9.0594], [-9.8855, 9.7949, 1.2735], [-9.8477, 16.3905, 9.04], [-3.2739, 9.8101, 1.2735], [-5.4515, 2.276, -0.004], [-7.0161, 2.7568, 2.7442], [-4.1411, 14.2248, 2.6036], [-2.2729, 1.0435, -0.0242], [-12.0554, 2.2125, -0.0028], [-14.1316, 2.2441, 2.5976], [-11.2715, 13.9852, 2.6785], [-8.845, 0.952, -0.2098], [-8.7634, 5.5401, 2.6081], [-10.8543, 5.5198, 5.1673], [-7.5422, 4.3415, 5.2283], [-5.2799, 4.5518, 2.5836], [-5.5349, 8.8105, -0.0151], [-7.6227, 8.795, 2.5784], [-4.2939, 7.5933, 2.5892], [-2.2242, 7.5918, -0.0263], [-2.2119, 5.5474, 2.5897], [-4.2778, 5.5598, 5.2164], [-14.1054, 4.3177, 5.1895], [-12.0747, 4.2983, 2.5916], [-12.1065, 8.7887, -0.0062], [-14.1554, 8.7809, 2.5877], [-10.857, 7.5492, 2.578], [-8.8175, 7.5647, 0.0084], [-12.0922, 8.7913, 5.1827], [-14.1321, 8.8081, 7.7561], [-10.8568, 7.5921, 7.7496], [-8.8065, 7.582, 5.1609], [-9.1041, 12.0429, 2.5742], [-10.891, 12.0855, 5.1761], [-7.6021, 10.9359, 5.0916], [-5.5081, 10.7231, 2.5852], [-5.5487, 8.8456, 5.1685], [-7.5805, 8.8183, 7.7484], [-17.4348, 7.5799, 7.7577], [-15.3395, 7.5957, 5.1668], [-2.2906, 12.0488, 2.5872], [-4.3699, 12.0878, 5.129], [-14.1777, 10.8233, 5.1954], [-12.1454, 10.8426, 2.5915], [-15.3773, 12.0724, 7.7786], [-10.8727, 5.5264, -0.0219], [-7.5907, 4.2905, -0.0102], [-12.0837, 10.8613, 7.7742], [-12.1079, 15.344, 5.1952], [-14.144, 15.3672, 7.7802], [-10.8652, 14.1385, 7.7537], [-8.7198, 14.1392, 5.0205], [-8.7963, 12.0963, 7.7398], [-4.2752, 5.5592, -0.0348], [-0.9762, 4.3026, -0.0189], [-5.5377, 10.8682, 7.7486], [-5.4606, 15.3578, 5.2334], [-7.5893, 15.3602, 7.7515], [-17.415, 14.1338, 7.7666], [-15.4114, 14.1407, 5.2056], [-15.348, 5.5286, 7.7564], [-10.9442, 12.041, -0.0112], [-7.6012, 10.9026, 0.0486], [-12.0743, 17.4148, 7.7485], [-8.8244, 5.5212, 7.7525], [-4.3459, 12.0829, 0.0403], [-1.0579, 10.8342, -0.0231], [-5.5316, 17.4227, 7.7468], [-6.6912, 13.2623, 1.9754]]}}}, "along c": {"the hops in one period of r²SCAN's route, each in some orientation and sense": [4, 2, 4, 4, 2, 4], "limiting hop": {"r²SCAN": 4, "PBEsol": 4, "RPBE": 4}, "migration barrier, eV": {"r²SCAN": 2.58, "PBEsol": 2.45, "RPBE": 2.31, "spread": "0.26 eV, or 11% of their mean size"}, "form 1 isn't on this route, whose barrier from its own lowest form is, in eV": {"r²SCAN": 1.73, "PBEsol": 1.68, "RPBE": 1.59}, "activation energy, with its formation, eV": {"r²SCAN": 8.32, "PBEsol": 7.69, "RPBE": 7.62, "spread": "0.70 eV, or 9% of their mean size"}, "r²SCAN migration volume": 6.0, "rates": {"r²SCAN unstable mode, i THz": 5.6, "r²SCAN Vineyard prefactor from form 1, in the fixed cell, THz": 93.0, "prefactor with thermal expansion, as used, THz": 390.0, "log10 of the passages over one such saddle each way, per second, over the number of defects in the lowest form": {"100 °C": {"r²SCAN": -20.2, "PBEsol": -18.4, "RPBE": -16.7, "spread": 3.5}, "300 °C": {"r²SCAN": -8.1, "PBEsol": -6.9, "RPBE": -5.7, "spread": 2.4}, "400 °C": {"r²SCAN": -4.7, "PBEsol": -3.7, "RPBE": -2.7, "spread": 2.0}}}, "log10 of the defect's own diffusion coefficient at 300 °C, in cm²/s": {"r²SCAN": -23.2, "PBEsol": -22.1, "RPBE": -20.9}, "limiting saddle, in r²SCAN": {"moving atoms": [{"element": "Si", "off the straight line": 0.02, "neighbours": {"Hf": "4 at 2.63"}}], "structure": {"elements, in order": "Si30Hf65", "positions": [[-6.5287, 13.0964, 3.9449], [-13.1467, 13.1003, 1.2794], [-13.1479, 13.0997, 3.8928], [-9.8442, 3.275, 2.6001], [-9.8307, 16.3894, 6.4527], [-6.5306, 6.5755, 1.2789], [-6.5337, 6.5783, 3.8933], [-3.2739, 3.3021, 3.9038], [-16.3925, 16.4, 6.4689], [-13.1267, 6.5795, 1.2795], [-13.1255, 6.5804, 3.8831], [-13.1078, 6.5544, 6.435], [-13.1237, 6.5741, 8.9763], [-9.8424, 9.8126, 3.9029], [-9.8371, 9.8352, 6.4674], [-6.5599, 6.5594, 6.458], [-6.5568, 6.5665, 9.0618], [-3.2559, 9.8305, 3.9031], [-16.3919, 9.8398, 6.4883], [-16.3964, 9.8576, 9.0379], [-13.1124, 13.1224, 6.4508], [-13.1129, 13.1158, 9.0581], [-9.8259, 9.8374, 9.0408], [-3.2745, 3.294, 1.2863], [-6.5596, 13.1159, 6.4758], [-6.5519, 13.1113, 9.0642], [-16.4164, 16.3901, 9.0342], [-9.8518, 9.8241, 1.2848], [-9.8332, 16.3751, 9.0063], [-3.2659, 9.8231, 1.2844], [-5.5166, 2.3021, -0.0305], [-7.4283, 2.2315, 2.6371], [-4.2763, 14.1953, 2.6517], [-2.2543, 1.0344, -0.0023], [-12.051, 2.2609, 0.0359], [-14.1789, 2.2308, 2.5872], [-10.9354, 14.002, 2.5895], [-8.8765, 1.1236, -0.0204], [-8.7505, 5.6631, 2.5849], [-10.8555, 5.4876, 5.1178], [-7.6129, 4.3104, 5.1453], [-5.4891, 4.3506, 2.5948], [-5.5091, 8.8045, -0.008], [-7.593, 8.803, 2.5841], [-4.2998, 7.5987, 2.5873], [-2.2521, 7.5913, -0.0098], [-2.2505, 5.5399, 2.5875], [-4.3032, 5.5424, 5.1818], [-14.1262, 4.303, 5.1551], [-12.237, 4.352, 2.5817], [-12.0992, 8.8114, -0.006], [-14.1423, 8.8119, 2.5836], [-10.8842, 7.6044, 2.5867], [-8.8143, 7.5798, 0.0053], [-12.0947, 8.8076, 5.1693], [-14.1444, 8.826, 7.7309], [-10.8547, 7.5813, 7.7281], [-8.8173, 7.568, 5.1689], [-8.8621, 12.02, 2.654], [-10.8579, 12.0919, 5.1628], [-7.5841, 10.8502, 5.1961], [-5.4737, 10.7908, 2.6583], [-5.5157, 8.8149, 5.1822], [-7.5796, 8.805, 7.7639], [-17.4266, 7.5917, 7.7603], [-15.362, 7.5942, 5.1745], [-2.2618, 12.074, 2.5866], [-4.2873, 12.0765, 5.2014], [-14.1478, 10.8624, 5.1814], [-12.0887, 10.8652, 2.5873], [-15.3567, 12.0958, 7.7594], [-10.8535, 5.4966, 0.0355], [-7.622, 4.3156, 0.0267], [-12.0894, 10.8734, 7.7641], [-12.0559, 15.3723, 5.1317], [-14.1423, 15.36, 7.7509], [-10.8652, 14.1362, 7.744], [-8.8199, 14.1719, 5.1595], [-8.7981, 12.0928, 7.763], [-4.3025, 5.5328, -0.0093], [-1.0163, 4.2989, 0.0057], [-5.5341, 10.8711, 7.7714], [-5.5341, 15.3965, 5.2021], [-7.5796, 15.3567, 7.7581], [-17.4293, 14.1343, 7.7741], [-15.3724, 14.1461, 5.1781], [-15.3765, 5.5383, 7.7444], [-10.8637, 12.0931, 0.0116], [-7.6293, 10.7891, -0.0792], [-12.0838, 17.4085, 7.7241], [-8.8036, 5.5275, 7.7521], [-4.2556, 12.0355, -0.0658], [-1.0462, 10.863, -0.0083], [-5.5417, 17.4319, 7.7512], [-6.5691, 13.0354, 1.2675]]}}}}, "for reference, copper's vacancy, calculated alike": {"migration barrier, eV": {"r²SCAN": 0.81, "PBEsol": 0.82, "RPBE": 0.69}, "activation energy, with its formation, eV": {"r²SCAN": 1.96, "PBEsol": 2.07, "RPBE": 1.68}}, "doubts": ["Some of these results are doubtful; see the notes after them."], "notes_on_the_results": {"doubts": ["The potential's search left paths untried or unsettled that might be lower in the basal plane."]}, "run_times": ["r²SCAN relaxation of the crystal, and its stresses in each functional, in our DFT code (6 atoms): 113 s on 16 vCPUs (AMD EPYC).", "r²SCAN relaxation in our DFT code (96 atoms): 17 s on 16 vCPUs (AMD EPYC).", "r²SCAN single point, with a search for lower electronic states, in our DFT code (96 atoms): 505 s on 16 vCPUs (AMD EPYC).", "PBEsol single point, with a search for lower electronic states, in our DFT code (96 atoms): 305 s on 16 vCPUs (AMD EPYC).", "RPBE single point, with a search for lower electronic states, in our DFT code (96 atoms): 303 s on 16 vCPUs (AMD EPYC).", "r²SCAN vibrations in our DFT code, 5 runs (95 to 96 atoms): 15 to 837 s each on one H200.", "search for forms and paths on a learned potential (95 atoms): 1,079 s on 16 vCPUs (Intel Xeon).", "r²SCAN single points on proposed structures in our DFT code, 3 runs (95 atoms): 133 to 419 s each on 16 vCPUs (AMD EPYC).", "r²SCAN relaxation in our DFT code, 4 runs (95 atoms): 11 to 13 s each on one H200.", "r²SCAN climbing-image elastic band in our DFT code, 7 runs (95 atoms): 26 to 43 s each on one H200.", "r²SCAN single point, with a search for lower electronic states, in our DFT code (95 atoms): 30 s on one H100.", "PBEsol single point, with a search for lower electronic states, in our DFT code, 10 runs (95 atoms): 20 to 25 s each on one H200.", "RPBE single point, with a search for lower electronic states, in our DFT code, 9 runs (95 atoms): 16 to 27 s each on one H200.", "r²SCAN single point, with a search for lower electronic states, in our DFT code, 9 runs (95 atoms): 25 to 36 s each on one H200.", "RPBE single point, with a search for lower electronic states, in our DFT code (95 atoms): 22 s on one H100."]}